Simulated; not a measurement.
{"material": "Pm-3m ErMg(111) on P2₁/c La₂SiO₅(010)", "family": "metals on semiconductors and insulators", "design": {"substrate": "La2SiO5", "film": "ErMg", "fit": 1}, "method": "One abrupt interface between two stoichiometric slabs in vacuum, at 0 K, with the film strained to the substrate. Indices are on the axes of each space group's standard setting. Each crystal was relaxed beforehand in r²SCAN+rVV10 in VASP. The learned potential PET-MAD ranked its faces and endings, and with D3 chose the arrangement, and but for magnetic metals and some other magnets set the film's thinning and inner displacements and each slab's far face, which DFT holds as they are. r²SCAN+rVV10 in our DFT code (PAW, 480 eV, dipole correction) relaxed up to 6 Å on each side of the interface, and the same atoms of each slab alone, for up to three pairs of endings. The values are those of the pair with the highest work of separation less the cost of its two cuts, which is the potential's less what the bare slabs gain in DFT. Band edges are those of the unstrained bulk crystals in HSE06, plus any spin–orbit shift from r²SCAN in VASP, lined up by the atoms' potentials in each slab's middle, and followed to the interface along any field there.", "check_against_measurements": {"summary": "The barriers were compared with published measurements on 249 pairs, whatever face was measured and with a pair's two barriers related by its measured gap, and were 0.45 eV off for electrons and 0.53 for holes (root mean square), with the largest misses on wide gaps. Their differences between two substrates under one metal beat predicting none, though for electrons only narrowly without the gaps of over 5 eV, but those between two metals on one substrate didn't: they were 0.44 eV off against 0.38, though 70% of those measured at 0.2 eV or more had the right sign. The works were compared with those of 62 pairs, mostly from liquid drops on ceramics or glass and then raised by 28% (the median by which the solid metals' calculated surface energies exceed their liquids' measured surface tensions), and were 0.76 J/m² too high on average, most of all on nitrides, SiC and diamond, and their differences were worse than predicting none (1.04 against 0.54 J/m²). The dipole is unchecked. Where two metals' barriers were calculated to differ by 0.65 eV or more, the measured difference was typically a third of that, so a ranking of metals is the calculation's, and may not hold in real contacts. The 25 electron barriers that were calculated at 0.6 eV or less, with 1.5 eV or more for holes, were 0.5 eV too low on average. About a fifth of the library was added after this comparison: most of its magnets, ordered alloys and semimetals, every crystal of over 24 atoms, and those with Pr, Nd or a noble gas. Eleven electron barriers with those metals, seven of them Cr's, were then 0.77 eV off, or 0.43 without Cr on BN, which was 2.2 eV too low. Three more were stopped unfinished.", "properties": {"electron barrier": {"bar": "missed, with an error in a change of substrate of 0.63 eV, against a bar of 0.40 and 1.31 for predicting no change", "least_change_taken_as_resolved": "0.65 eV"}, "hole barrier": {"bar": "missed, with an error in a change of substrate of 0.80 eV, against a bar of 0.40 and 1.71 for predicting no change", "least_change_taken_as_resolved": "0.8 eV"}}, "failed": {"a barrier's change between two metals on one substrate": "an error of 0.44 eV, against a bar of 0.40 and 0.38 for predicting no change", "work of separation": "an error in a change of 1.04 J/m², against a bar of 0.45 and 0.54 for predicting no change"}}, "known_limit": "Against measurements of liquid metals on crystals with a gap, this method's works of separation did worse than predicting no change. They are those of ideal, clean faces, and can be many times the measured ones, above all on diamond, SiC and nitrides. Where our DFT code holds a lanthanide's 4f shell in the core, it uses pslibrary's PAW files with an added f projector. That projector was set by agreement with VASP, so a repeat in VASP isn't wholly independent.", "warnings": ["The 4f electrons of Er are held in the core, as for a trivalent atom, by pslibrary's PAW files with an added f projector that was set by agreement with VASP.", "Only those faces of La₂SiO₅ that have small cells were tried, so it may have one of lower energy.", "Nothing tests whether the two crystals would react, or whether this interface could be grown. Other faces, endings or oxygen contents can give very different values."], "caution": "Some of these results are doubtful; see the notes after them.", "substrate": {"formula": "La2SiO5", "space_group": "P2_1/c", "lattice_lengths_A": [9.279, 7.502, 7.012], "face": "(010)", "cells_in_the_ending": 1, "outer_planes_before_relaxing": "O, La₂O₂ at 0.8 Å, SiO at 1.3 Å, O at 1.6 Å", "hse06_gap_eV": 6.24, "r2scan_rvv10_gap_without_spin_orbit_coupling_eV": 5.07, "spin_orbit_coupling_included": true, "bare_ionisation_energy_eV": 6.88, "bare_electron_affinity_eV": 0.63}, "film": {"formula": "ErMg", "space_group": "Pm-3m", "lattice_lengths_A": [3.749, 3.749, 3.749], "face": "(111)", "cells_in_the_ending": 1, "outer_planes_before_relaxing": "Er, Mg at 1.1 Å, Er at 2.2 Å", "note": "The lattice lengths are the unstrained crystal's, and the bare levels the strained film's.", "bare_work_function_eV": 2.88}, "fit": "5 cells of ErMg(111) on 2 of La₂SiO₅(010), with [1-21] along [100], in 123.3 Å² and 220 atoms; the film is strained by +1.4% and −0.1% in the plane and +0.0% along its normal", "values": {"electron_barrier_eV": 1.47, "hole_barrier_eV": 4.77, "work_of_separation_J_per_m2": 1.63, "shortest_distance_across_A": 2.16, "interface_dipole_eV": 0.77}, "standard_errors": {}, "definitions": {"electron_barrier_eV": "The substrate's conduction edge less the Fermi level.", "hole_barrier_eV": "The Fermi level less the substrate's valence edge.", "work_of_separation_J_per_m2": "The energy to part the interface into two relaxed slabs, with the film still strained.", "shortest_distance_across_A": "The shortest distance between an atom of the substrate and one of the film.", "interface_dipole_eV": "How far joining raises the film's levels against the substrate's, from where a common vacuum level puts them."}, "search": ["the learned potential PET-MAD, with D3's dispersion, relaxed 32 placings of 2 pairs of endings, and has a work of separation of 1.48 J/m² for this one", "La₂SiO₅ ends, before relaxing and in one cell of its face, in O, La₂O₂ at 0.8 Å, SiO at 1.3 Å, O at 1.6 Å", "ErMg ends, before relaxing and in one cell of its face, in Er, Mg at 1.1 Å, Er at 2.2 Å", "the potential has no spin, and was given Y in place of Er"], "other_endings": ["in the same DFT with ErMg ending in Mg, Er at 1.1 Å, Mg at 2.2 Å, which ranks 0.43 J/m² behind: electron barrier 1.59 eV, hole barrier 4.66 eV, dipole +1.32 eV and work of separation 1.20 J/m² (its joined cell's furthest atom, of Mg, moved 0.92 Å)"], "bonding": "shortest distance across 2.16 Å (Er–O, the film's atom first); contacts within 1.17 times their covalent radii and 0.7 Å of both atoms' shortest: Er–O 8.1 per nm² at 2.16–2.54 Å, Mg–La 4.9 per nm² at 3.54–4.07 Å, Er–La 2.4 per nm² at 3.56–4.34 Å", "structure": {"cell_A": [[-2.962, 8.794, 0.0], [-14.023, 0.0, 0.0], [0.0, 0.0, 44.8]], "symbols": "O La O O La Si O O O O Si La O O La O O La O O La Si O O O O Si La O O La O O La O O La Si O O O O Si La O O La O O La O O La Si O O O O Si La O O La O O La O O La Si O O O O Si La O O La O O La O O La Si O O O O Si La O O La O O La O O La Si O O O O Si La O O La O O La O O La Si O O O O Si La O O La O O La O O La Si O O O O Si La O O La O O La O O La Si O O O O Si La O O La O Mg Er Mg Er Mg Er Mg Er Mg Er Mg Er Mg Er Mg Er Mg Er Mg Er Mg Er Mg Er Mg Er Mg Er Mg Er Mg Er Mg Er Mg Er Mg Er Mg Er Mg Er Mg Er Mg Er Mg Er Mg Er Mg Er Mg Er Mg Er Mg Er Mg Er", "substrate_atoms": 160, "positions_from_the_learned_potential_A": [[-7.29, 3.74, 6.56], [-6.09, 5.48, 7.61], [-14.21, 1.08, 7.35], [-5.99, 7.81, 7.36], [-8.11, 8.63, 7.4], [-7.39, 2.65, 7.71], [-8.26, 6.3, 7.79], [-3.75, 5.42, 8.14], [-6.21, 3.13, 8.77], [-1.72, 2.62, 8.71], [-2.46, 6.11, 8.86], [-1.85, 0.14, 9.04], [-4.22, 0.94, 9.16], [-9.67, 7.7, 9.27], [-3.92, 3.39, 9.55], [-2.1, 5.21, 10.16], [-5.68, 5.25, 10.2], [-7.49, 3.4, 10.92], [-6.06, 7.77, 11.06], [-0.67, 1.0, 11.08], [-5.44, 0.08, 11.1], [-5.89, 6.2, 11.48], [-5.29, 2.57, 11.53], [-2.82, 3.19, 11.8], [-7.14, 5.59, 12.34], [-4.66, 6.22, 12.59], [-4.1, 2.63, 12.64], [-4.57, 8.69, 12.99], [-9.31, 7.8, 13.0], [-3.9, 1.05, 13.05], [-2.47, 5.37, 13.21], [-4.34, 3.58, 13.91], [-7.84, 3.58, 13.95], [-5.97, 5.37, 14.65], [-0.39, 1.05, 14.81], [-5.81, 7.8, 14.86], [-8.07, 8.69, 14.87], [-7.6, 2.63, 15.22], [-8.17, 6.22, 15.27], [-3.64, 5.59, 15.52], [-6.34, 3.2, 16.09], [-1.8, 2.58, 16.34], [-2.37, 6.17, 16.39], [-1.9, 0.1, 16.74], [-4.17, 0.99, 16.75], [-9.58, 7.74, 16.8], [-4.0, 3.42, 16.96], [-2.13, 5.21, 17.66], [-5.64, 5.21, 17.7], [-7.51, 3.42, 18.4], [-6.07, 7.74, 18.56], [-0.66, 0.99, 18.61], [-5.41, 0.1, 18.62], [-5.88, 6.17, 18.97], [-5.31, 2.58, 19.03], [-2.83, 3.2, 19.28], [-7.15, 5.6, 19.84], [-4.69, 6.22, 20.1], [-4.1, 2.61, 20.13], [-4.54, 8.71, 20.5], [-9.33, 7.81, 20.55], [-3.88, 1.04, 20.54], [-2.49, 5.36, 20.59], [-4.37, 3.53, 21.41], [-7.87, 3.56, 21.6], [-6.0, 5.37, 22.07], [-14.35, 1.01, 22.42], [-5.72, 7.83, 22.48], [-7.99, 8.66, 22.39], [-7.5, 2.64, 22.87], [-8.19, 6.23, 22.71], [-3.81, 5.52, 23.07], [-6.32, 3.39, 23.74], [-1.77, 2.63, 23.79], [-2.5, 6.08, 23.8], [-1.75, 0.09, 24.39], [-4.11, 0.9, 24.39], [-9.35, 7.71, 24.46], [-4.03, 3.28, 24.48], [-2.27, 5.1, 25.08], [-14.3, 3.74, 6.56], [-13.11, 5.48, 7.61], [-7.19, 1.08, 7.35], [-13.0, 7.81, 7.36], [-15.13, 8.63, 7.4], [-14.4, 2.65, 7.71], [-15.27, 6.3, 7.79], [-10.76, 5.42, 8.14], [-13.22, 3.13, 8.77], [-8.73, 2.62, 8.71], [-9.47, 6.11, 8.86], [-8.86, 0.14, 9.04], [-11.23, 0.94, 9.16], [-2.66, 7.7, 9.27], [-10.93, 3.39, 9.55], [-9.12, 5.21, 10.16], [-12.69, 5.25, 10.2], [-14.5, 3.4, 10.92], [-13.08, 7.77, 11.06], [-7.68, 1.0, 11.08], [-12.45, 0.08, 11.1], [-12.9, 6.2, 11.48], [-12.31, 2.57, 11.53], [-9.83, 3.19, 11.8], [-14.15, 5.59, 12.34], [-11.68, 6.22, 12.59], [-11.11, 2.63, 12.64], [-11.58, 8.69, 12.99], [-16.33, 7.8, 13.0], [-10.91, 1.05, 13.05], [-9.48, 5.37, 13.21], [-11.35, 3.58, 13.91], [-14.85, 3.58, 13.95], [-12.98, 5.37, 14.65], [-7.41, 1.05, 14.81], [-12.82, 7.8, 14.86], [-15.08, 8.69, 14.87], [-14.61, 2.63, 15.22], [-15.18, 6.22, 15.27], [-10.65, 5.59, 15.52], [-13.35, 3.2, 16.09], [-8.82, 2.58, 16.34], [-9.38, 6.17, 16.39], [-8.91, 0.1, 16.74], [-11.18, 0.99, 16.75], [-16.59, 7.74, 16.8], [-11.01, 3.42, 16.96], [-9.14, 5.21, 17.66], [-12.65, 5.21, 17.7], [-14.52, 3.42, 18.4], [-13.09, 7.74, 18.56], [-7.67, 0.99, 18.61], [-12.42, 0.1, 18.62], [-12.89, 6.17, 18.97], [-12.32, 2.58, 19.03], [-9.84, 3.2, 19.28], [-14.16, 5.62, 19.84], [-11.67, 6.23, 20.08], [-11.11, 2.62, 20.14], [-11.56, 8.74, 20.49], [-16.35, 7.76, 20.52], [-10.92, 1.06, 20.57], [-9.47, 5.42, 20.65], [-11.31, 3.59, 21.42], [-14.82, 3.47, 21.34], [-13.0, 5.4, 22.04], [-7.27, 1.07, 22.45], [-12.8, 7.75, 22.37], [-15.08, 8.61, 22.44], [-14.59, 2.61, 22.66], [-15.31, 6.08, 22.72], [-10.7, 5.73, 23.1], [-13.35, 3.32, 23.51], [-8.64, 2.47, 24.06], [-9.33, 6.17, 23.9], [-8.89, 0.05, 24.22], [-10.93, 1.07, 23.91], [-2.6, 7.58, 24.41], [-10.93, 3.3, 24.11], [-9.05, 5.01, 24.99], [-14.57, 4.39, 38.24], [-2.54, 2.04, 37.2], [-13.55, 1.45, 36.42], [-14.53, 4.38, 35.19], [-2.51, 2.04, 34.02], [-13.52, 1.45, 32.98], [-14.51, 4.38, 31.9], [-2.53, 2.09, 30.81], [-13.44, 1.47, 29.92], [-14.31, 4.34, 28.76], [-2.49, 2.19, 27.54], [-14.5, 3.87, 25.37], [-4.53, 7.91, 38.24], [-6.53, 5.56, 37.2], [-3.51, 4.97, 36.42], [-4.5, 7.9, 35.19], [-6.5, 5.56, 34.02], [-3.49, 4.97, 32.98], [-4.48, 7.9, 31.9], [-6.51, 5.54, 30.65], [-3.46, 5.06, 29.44], [-4.49, 8.17, 28.68], [-5.81, 5.88, 27.1], [-16.09, 6.78, 26.72], [-9.55, 6.15, 38.24], [-11.55, 3.8, 37.2], [-8.53, 3.21, 36.42], [-9.52, 6.14, 35.19], [-11.52, 3.8, 34.02], [-8.51, 3.21, 32.98], [-9.49, 6.14, 31.9], [-11.42, 3.79, 30.8], [-8.58, 3.02, 29.41], [-9.34, 6.07, 28.54], [-11.34, 3.49, 27.56], [-7.75, 3.5, 25.88], [-5.56, 2.63, 38.24], [-7.56, 0.28, 37.2], [-7.5, 8.48, 36.42], [-5.53, 2.62, 35.19], [-7.53, 0.28, 34.02], [-7.48, 8.49, 32.98], [-5.5, 2.62, 31.9], [-7.49, 0.29, 30.81], [-7.51, 8.56, 29.56], [-5.49, 2.72, 28.49], [-7.7, 0.38, 27.64], [-7.96, 8.71, 26.1], [-10.58, 0.87, 38.24], [-15.54, 7.32, 37.2], [-12.52, 6.73, 36.42], [-10.54, 0.87, 35.19], [-15.51, 7.32, 34.02], [-12.5, 6.73, 32.98], [-10.52, 0.87, 31.9], [-15.49, 7.25, 30.66], [-12.32, 6.69, 29.9], [-10.68, 0.49, 28.53], [-13.51, 1.33, 27.06], [-12.44, 6.38, 26.88]], "relaxed_positions_A": [[-7.29, 3.74, 6.56], [-6.09, 5.48, 7.61], [-14.21, 1.08, 7.35], [-5.99, 7.81, 7.36], [-8.11, 8.63, 7.4], [-7.39, 2.65, 7.71], [-8.26, 6.3, 7.79], [-3.75, 5.42, 8.14], [-6.21, 3.13, 8.77], [-1.72, 2.62, 8.71], [-2.46, 6.11, 8.86], [-1.85, 0.14, 9.04], [-4.22, 0.94, 9.16], [-9.67, 7.7, 9.27], [-3.92, 3.39, 9.55], [-2.1, 5.21, 10.16], [-5.68, 5.25, 10.2], [-7.49, 3.4, 10.92], [-6.06, 7.77, 11.06], [-0.67, 1.0, 11.08], [-5.44, 0.08, 11.1], [-5.89, 6.2, 11.48], [-5.29, 2.57, 11.53], [-2.82, 3.19, 11.8], [-7.14, 5.59, 12.34], [-4.66, 6.22, 12.59], [-4.1, 2.63, 12.64], [-4.57, 8.69, 12.99], [-9.31, 7.8, 13.0], [-3.9, 1.05, 13.05], [-2.47, 5.37, 13.21], [-4.34, 3.58, 13.91], [-7.84, 3.58, 13.95], [-5.97, 5.37, 14.65], [-0.39, 1.05, 14.81], [-5.81, 7.8, 14.86], [-8.07, 8.69, 14.87], [-7.6, 2.63, 15.22], [-8.17, 6.22, 15.27], [-3.64, 5.59, 15.52], [-6.34, 3.2, 16.09], [-1.8, 2.58, 16.34], [-2.37, 6.17, 16.39], [-1.9, 0.1, 16.74], [-4.17, 0.99, 16.75], [-9.58, 7.74, 16.8], [-4.0, 3.42, 16.96], [-2.13, 5.21, 17.66], [-5.64, 5.21, 17.7], [-7.51, 3.42, 18.4], [-6.07, 7.74, 18.56], [-0.66, 0.99, 18.61], [-5.41, 0.1, 18.62], [-5.88, 6.17, 18.97], [-5.31, 2.58, 19.03], [-2.83, 3.2, 19.28], [-7.14, 5.56, 19.83], [-4.68, 6.23, 20.1], [-4.1, 2.61, 20.13], [-4.54, 8.71, 20.53], [-9.31, 7.83, 20.52], [-3.88, 1.04, 20.54], [-2.49, 5.35, 20.64], [-4.37, 3.56, 21.39], [-7.91, 3.57, 21.63], [-5.98, 5.36, 22.12], [-14.36, 1.03, 22.4], [-5.71, 7.86, 22.47], [-8.0, 8.68, 22.41], [-7.52, 2.62, 22.87], [-8.15, 6.26, 22.68], [-3.79, 5.49, 23.07], [-6.32, 3.37, 23.73], [-1.78, 2.66, 23.8], [-2.5, 6.09, 23.82], [-1.77, 0.1, 24.38], [-4.13, 0.88, 24.41], [-9.33, 7.69, 24.46], [-4.05, 3.27, 24.6], [-2.25, 5.16, 25.13], [-14.3, 3.74, 6.56], [-13.11, 5.48, 7.61], [-7.19, 1.08, 7.35], [-13.0, 7.81, 7.36], [-15.13, 8.63, 7.4], [-14.4, 2.65, 7.71], [-15.27, 6.3, 7.79], [-10.76, 5.42, 8.14], [-13.22, 3.13, 8.77], [-8.73, 2.62, 8.71], [-9.47, 6.11, 8.86], [-8.86, 0.14, 9.04], [-11.23, 0.94, 9.16], [-2.66, 7.7, 9.27], [-10.93, 3.39, 9.55], [-9.12, 5.21, 10.16], [-12.69, 5.25, 10.2], [-14.5, 3.4, 10.92], [-13.08, 7.77, 11.06], [-7.68, 1.0, 11.08], [-12.45, 0.08, 11.1], [-12.9, 6.2, 11.48], [-12.31, 2.57, 11.53], [-9.83, 3.19, 11.8], [-14.15, 5.59, 12.34], [-11.68, 6.22, 12.59], [-11.11, 2.63, 12.64], [-11.58, 8.69, 12.99], [-16.33, 7.8, 13.0], [-10.91, 1.05, 13.05], [-9.48, 5.37, 13.21], [-11.35, 3.58, 13.91], [-14.85, 3.58, 13.95], [-12.98, 5.37, 14.65], [-7.41, 1.05, 14.81], [-12.82, 7.8, 14.86], [-15.08, 8.69, 14.87], [-14.61, 2.63, 15.22], [-15.18, 6.22, 15.27], [-10.65, 5.59, 15.52], [-13.35, 3.2, 16.09], [-8.82, 2.58, 16.34], [-9.38, 6.17, 16.39], [-8.91, 0.1, 16.74], [-11.18, 0.99, 16.75], [-16.59, 7.74, 16.8], [-11.01, 3.42, 16.96], [-9.14, 5.21, 17.66], [-12.65, 5.21, 17.7], [-14.52, 3.42, 18.4], [-13.09, 7.74, 18.56], [-7.67, 0.99, 18.61], [-12.42, 0.1, 18.62], [-12.89, 6.17, 18.97], [-12.32, 2.58, 19.03], [-9.84, 3.2, 19.28], [-14.16, 5.6, 19.83], [-11.67, 6.23, 20.07], [-11.11, 2.62, 20.14], [-11.56, 8.74, 20.53], [-16.34, 7.78, 20.5], [-10.93, 1.05, 20.56], [-9.48, 5.41, 20.69], [-11.3, 3.6, 21.42], [-14.86, 3.46, 21.3], [-12.98, 5.43, 22.1], [-7.26, 1.07, 22.4], [-12.81, 7.76, 22.34], [-15.09, 8.61, 22.48], [-14.62, 2.63, 22.65], [-15.32, 6.07, 22.71], [-10.63, 5.73, 23.01], [-13.37, 3.34, 23.48], [-8.62, 2.43, 24.09], [-9.3, 6.16, 23.87], [-8.96, 0.01, 24.31], [-10.93, 1.11, 23.85], [-2.62, 7.6, 24.39], [-10.91, 3.32, 24.08], [-9.03, 4.98, 24.93], [-14.54, 4.38, 38.13], [-2.52, 2.03, 37.09], [-13.53, 1.44, 36.31], [-14.51, 4.37, 35.07], [-2.49, 2.03, 33.9], [-13.5, 1.44, 32.87], [-14.49, 4.37, 31.78], [-2.5, 2.08, 30.76], [-13.44, 1.51, 29.85], [-14.34, 4.4, 28.74], [-2.42, 2.17, 27.56], [-14.46, 3.96, 25.34], [-4.51, 7.89, 38.13], [-6.51, 5.54, 37.09], [-3.49, 4.95, 36.31], [-4.48, 7.89, 35.07], [-6.48, 5.54, 33.9], [-3.47, 4.96, 32.87], [-4.45, 7.89, 31.78], [-6.5, 5.52, 30.59], [-3.47, 5.05, 29.39], [-4.41, 8.13, 28.64], [-5.89, 5.81, 27.19], [-15.93, 6.86, 26.68], [-9.53, 6.14, 38.13], [-11.52, 3.78, 37.09], [-8.51, 3.19, 36.31], [-9.49, 6.13, 35.07], [-11.49, 3.78, 33.9], [-8.48, 3.2, 32.87], [-9.47, 6.13, 31.78], [-11.43, 3.82, 30.76], [-8.57, 3.03, 29.39], [-9.41, 6.11, 28.57], [-11.38, 3.53, 27.58], [-7.72, 3.53, 25.84], [-5.54, 2.62, 38.13], [-7.53, 0.27, 37.09], [-7.48, 8.47, 36.31], [-5.5, 2.61, 35.07], [-7.5, 0.27, 33.9], [-7.46, 8.47, 32.87], [-5.48, 2.61, 31.78], [-7.45, 0.26, 30.75], [-7.46, 8.53, 29.52], [-5.47, 2.65, 28.48], [-7.7, 0.4, 27.63], [-8.02, 8.64, 26.07], [-10.56, 0.86, 38.13], [-15.51, 7.3, 37.09], [-12.5, 6.71, 36.31], [-10.52, 0.85, 35.07], [-15.48, 7.3, 33.9], [-12.47, 6.71, 32.87], [-10.5, 0.85, 31.78], [-15.46, 7.26, 30.6], [-12.35, 6.73, 29.85], [-10.68, 0.51, 28.48], [-13.48, 1.38, 27.01], [-12.52, 6.38, 26.84]], "largest_force_eV_per_A": 0.053}, "notes_on_the_results": {"warnings": ["The joined cell has rearranged, moving an atom of Mg in ErMg by 3.1 Å, and another search could end elsewhere."]}, "run_times": ["structure search with the learned potential PET-MAD and D3 (220 atoms): 749 s on 16 vCPUs (AMD EPYC).", "r²SCAN+rVV10 potentials and edges of a bulk crystal in our DFT code (32 atoms): 19 s on 16 vCPUs (Intel Xeon).", "HSE06 band edges of a bulk crystal in our DFT code (32 atoms): 12 s on 60 vCPUs (AMD EPYC).", "r²SCAN+rVV10 relaxation of a slab in our DFT code, 5 runs (60 to 220 atoms): 46 to 1,290 s each on 16 vCPUs (AMD EPYC, Intel Xeon).", "r²SCAN+rVV10 single point of a slab in our DFT code, 2 runs (220 atoms): 358 to 478 s each on 60 vCPUs (AMD EPYC).", "r²SCAN+rVV10 single point of a slab in our DFT code, 3 runs (60 to 160 atoms): 77 to 388 s each on 16 vCPUs (AMD EPYC, Intel Xeon)."]}